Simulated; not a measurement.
{"series": "Co clusters on monolayer WS₂", "what_changes": "the number of atoms", "about": "These values are gathered from the members' own records, and the series may have further members that aren't given here. A pair of members is compared in the methods that have both. The methods disagree on it if two put it in opposite orders, each by more than any stated margin, and it's otherwise too close to tell if one is within that margin. Signs are counted likewise. A percentage is null where the mean size is within the margin. Agreement between methods doesn't show that they're right.", "quantities": [{"quantity": "heaped less flat, for the whole cluster (positive if flat is lower), in eV", "methods_and_checks": ["Slab DFT in our DFT code, on the lowest flat and heaped clusters that a search with learned potentials and DFT found. Each semilocal method relaxed those, and any hybrid's or VASP's values are single points. A positive binding is a gain. One that breaks or much stretches a bond of the slab counts as reacted, and is used only where no other was found, or where most clusters react. A cluster is heaped if an atom sits on top of others, or stands over 1.2 Å above one and clearly further from the slab, so an upright one counts. Any other is called flat, and can be tilted, puckered or even three-dimensional. Either may be a saddle. This method missed our own marks against measurements. In r²SCAN+rVV10, dimers' binding on metals had a median error of 47% (0.09 eV; always guessing the measured median gives 34%), too strong in 6 of 14, with the right sign in 10 of 11 changes over 0.1 eV. Lone atoms' binding, nearly all on metals, had a median error of 26% (0.53 eV; always guessing the measured median gives 15%), too strong in 21 of 26, with the right sign in 48 of 62 changes over 0.1 eV. Whether the flat cluster of six is the lower gave the observed wetting in 50 of 59 pairs, and wrongly said 'wets' in 9 and 'does not wet' in 0, while guessing that metals alone are wetted gets 50. No nitride, silica or passivated face was among these. The search can miss a form's lowest cluster, and the slab, its mesh or a sheet's cell can be too small. A search of twice the effort from another seed, on 25 random pairs whose surface mostly stays intact, ended over 0.1 eV lower for 8 of 129 structures and as much higher for 1 (by at most 1.2 eV, or 11% of that one's binding against free atoms). It found 6 forms that the first hadn't, and missed 3. With a denser mesh (and a metal one layer thicker) or a wider sheet, the binding per atom of 12 clusters of four against free atoms moved by at most 0.09 eV (2%). Heaped less flat moved by at most 0.11 eV (10% of its mean size), but for one case whose new search missed the lowest heap, by 2.0 eV."], "members": [{"member": "2 atoms", "note": "A reacted structure lies 1.1 eV lower in r²SCAN+rVV10. Its own record lists doubts.", "r²SCAN+rVV10": 0.5, "PBEsol": 1.34, "rev-vdW-DF2": 0.81, "HSE06+D3(BJ)": -0.14}, {"member": "3 atoms", "note": "A reacted structure lies 2.0 eV lower in r²SCAN+rVV10. Its own record lists doubts.", "r²SCAN+rVV10": 0.08, "PBEsol": 0.78, "rev-vdW-DF2": 0.32}, {"member": "4 atoms", "note": "Its own record lists doubts.", "r²SCAN+rVV10": -0.7, "PBEsol": -0.31, "rev-vdW-DF2": -0.6, "HSE06+D3(BJ)": -0.87}, {"member": "5 atoms", "note": "Its flat form's atoms differ in height by 1.3 Å, so that form isn't a level layer. Its own record lists doubts.", "r²SCAN+rVV10": -0.63, "PBEsol": -1.48, "rev-vdW-DF2": -1.11}, {"member": "6 atoms", "note": "A reacted structure lies 0.3 eV lower in r²SCAN+rVV10. Its own record lists doubts.", "r²SCAN+rVV10": -1.15, "PBEsol": -2.56, "rev-vdW-DF2": -1.9, "HSE06+D3(BJ)": -0.18}], "agreement": {"margin": 0.05, "all methods": {"on_each_member's_sign": {"agree": 4, "disagree": 1}, "on_each_pair's_order": {"agree": 7, "disagree": 2, "too_close_to_tell": 1}}, "PBEsol against r²SCAN+rVV10": {"on_each_member's_sign": {"agree": 5, "disagree": 0}, "on_each_pair's_order": {"agree": 9, "disagree": 1}, "mean_difference": -0.066, "mean_absolute_difference_as_percent_of_the_mean_size": 136.9, "mean_absolute_difference_in_changes_between_members_as_percent_of_their_mean_size": 148.3}, "rev-vdW-DF2 against r²SCAN+rVV10": {"on_each_member's_sign": {"agree": 5, "disagree": 0}, "on_each_pair's_order": {"agree": 9, "disagree": 1}, "mean_difference": -0.116, "mean_absolute_difference_as_percent_of_the_mean_size": 61.4, "mean_absolute_difference_in_changes_between_members_as_percent_of_their_mean_size": 69.6}, "HSE06+D3(BJ) against r²SCAN+rVV10": {"on_each_member's_sign": {"agree": 2, "disagree": 1}, "on_each_pair's_order": {"agree": 1, "disagree": 1, "too_close_to_tell": 1}, "mean_difference": 0.0533, "mean_absolute_difference_as_percent_of_the_mean_size": 75.7, "mean_absolute_difference_in_changes_between_members_as_percent_of_their_mean_size": 97.6}}}, {"quantity": "binding of the last atom, against a lone adatom, in eV", "methods_and_checks": ["Slab DFT in our DFT code, on the lowest flat and heaped clusters that a search with learned potentials and DFT found. Each semilocal method relaxed those, and any hybrid's or VASP's values are single points. A positive binding is a gain. One that breaks or much stretches a bond of the slab counts as reacted, and is used only where no other was found, or where most clusters react. A cluster is heaped if an atom sits on top of others, or stands over 1.2 Å above one and clearly further from the slab, so an upright one counts. Any other is called flat, and can be tilted, puckered or even three-dimensional. Either may be a saddle. This method missed our own marks against measurements. In r²SCAN+rVV10, dimers' binding on metals had a median error of 47% (0.09 eV; always guessing the measured median gives 34%), too strong in 6 of 14, with the right sign in 10 of 11 changes over 0.1 eV. Lone atoms' binding, nearly all on metals, had a median error of 26% (0.53 eV; always guessing the measured median gives 15%), too strong in 21 of 26, with the right sign in 48 of 62 changes over 0.1 eV. Whether the flat cluster of six is the lower gave the observed wetting in 50 of 59 pairs, and wrongly said 'wets' in 9 and 'does not wet' in 0, while guessing that metals alone are wetted gets 50. No nitride, silica or passivated face was among these. The search can miss a form's lowest cluster, and the slab, its mesh or a sheet's cell can be too small. A search of twice the effort from another seed, on 25 random pairs whose surface mostly stays intact, ended over 0.1 eV lower for 8 of 129 structures and as much higher for 1 (by at most 1.2 eV, or 11% of that one's binding against free atoms). It found 6 forms that the first hadn't, and missed 3. With a denser mesh (and a metal one layer thicker) or a wider sheet, the binding per atom of 12 clusters of four against free atoms moved by at most 0.09 eV (2%). Heaped less flat moved by at most 0.11 eV (10% of its mean size), but for one case whose new search missed the lowest heap, by 2.0 eV."], "members": [{"member": "2 atoms", "note": "A reacted structure lies 1.1 eV lower in r²SCAN+rVV10. Its own record lists doubts.", "r²SCAN+rVV10": 0.42, "PBEsol": 0.61, "rev-vdW-DF2": 0.55, "HSE06+D3(BJ)": 0.49}, {"member": "3 atoms", "note": "A reacted structure lies 2.0 eV lower in r²SCAN+rVV10. Its own record lists doubts.", "r²SCAN+rVV10": 0.83, "PBEsol": 1.03, "rev-vdW-DF2": 0.93}, {"member": "4 atoms", "note": "Its own record lists doubts.", "r²SCAN+rVV10": 1.21, "PBEsol": 0.8, "rev-vdW-DF2": 1.05}, {"member": "5 atoms", "note": "Its flat form's atoms differ in height by 1.3 Å, so that form isn't a level layer. Its own record lists doubts.", "r²SCAN+rVV10": 0.75, "PBEsol": 0.5, "rev-vdW-DF2": 0.68}, {"member": "6 atoms", "note": "A reacted structure lies 0.3 eV lower in r²SCAN+rVV10. Its own record lists doubts.", "r²SCAN+rVV10": 1.49, "PBEsol": 1.34, "rev-vdW-DF2": 1.46}], "agreement": {"margin": 0.05, "all methods": {"on_each_member's_sign": {"agree": 5, "disagree": 0}, "on_each_pair's_order": {"agree": 8, "disagree": 2}}, "PBEsol against r²SCAN+rVV10": {"on_each_member's_sign": {"agree": 5, "disagree": 0}, "on_each_pair's_order": {"agree": 8, "disagree": 2}, "mean_difference": -0.084, "mean_absolute_difference_as_percent_of_the_mean_size": 25.5, "mean_absolute_difference_in_changes_between_members_as_percent_of_their_mean_size": 63.8}, "rev-vdW-DF2 against r²SCAN+rVV10": {"on_each_member's_sign": {"agree": 5, "disagree": 0}, "on_each_pair's_order": {"agree": 10, "disagree": 0}, "mean_difference": -0.006, "mean_absolute_difference_as_percent_of_the_mean_size": 10.4, "mean_absolute_difference_in_changes_between_members_as_percent_of_their_mean_size": 28.8}}}, {"quantity": "energy per atom over the bulk metal, in eV", "methods_and_checks": ["Slab DFT in our DFT code, on the lowest flat and heaped clusters that a search with learned potentials and DFT found. Each semilocal method relaxed those, and any hybrid's or VASP's values are single points. A positive binding is a gain. One that breaks or much stretches a bond of the slab counts as reacted, and is used only where no other was found, or where most clusters react. A cluster is heaped if an atom sits on top of others, or stands over 1.2 Å above one and clearly further from the slab, so an upright one counts. Any other is called flat, and can be tilted, puckered or even three-dimensional. Either may be a saddle. This method missed our own marks against measurements. In r²SCAN+rVV10, dimers' binding on metals had a median error of 47% (0.09 eV; always guessing the measured median gives 34%), too strong in 6 of 14, with the right sign in 10 of 11 changes over 0.1 eV. Lone atoms' binding, nearly all on metals, had a median error of 26% (0.53 eV; always guessing the measured median gives 15%), too strong in 21 of 26, with the right sign in 48 of 62 changes over 0.1 eV. Whether the flat cluster of six is the lower gave the observed wetting in 50 of 59 pairs, and wrongly said 'wets' in 9 and 'does not wet' in 0, while guessing that metals alone are wetted gets 50. No nitride, silica or passivated face was among these. The search can miss a form's lowest cluster, and the slab, its mesh or a sheet's cell can be too small. A search of twice the effort from another seed, on 25 random pairs whose surface mostly stays intact, ended over 0.1 eV lower for 8 of 129 structures and as much higher for 1 (by at most 1.2 eV, or 11% of that one's binding against free atoms). It found 6 forms that the first hadn't, and missed 3. With a denser mesh (and a metal one layer thicker) or a wider sheet, the binding per atom of 12 clusters of four against free atoms moved by at most 0.09 eV (2%). Heaped less flat moved by at most 0.11 eV (10% of its mean size), but for one case whose new search missed the lowest heap, by 2.0 eV."], "members": [{"member": "2 atoms", "note": "A reacted structure lies 1.1 eV lower in r²SCAN+rVV10. Its own record lists doubts.", "r²SCAN+rVV10": 2.54, "PBEsol": 2.35, "rev-vdW-DF2": 2.39}, {"member": "3 atoms", "note": "A reacted structure lies 2.0 eV lower in r²SCAN+rVV10. Its own record lists doubts.", "r²SCAN+rVV10": 2.33, "PBEsol": 2.11, "rev-vdW-DF2": 2.17}, {"member": "4 atoms", "note": "Its own record lists doubts.", "r²SCAN+rVV10": 2.13, "PBEsol": 2.04, "rev-vdW-DF2": 2.03}, {"member": "5 atoms", "note": "Its flat form's atoms differ in height by 1.3 Å, so that form isn't a level layer. Its own record lists doubts.", "r²SCAN+rVV10": 2.11, "PBEsol": 2.06, "rev-vdW-DF2": 2.02}, {"member": "6 atoms", "note": "A reacted structure lies 0.3 eV lower in r²SCAN+rVV10. Its own record lists doubts.", "r²SCAN+rVV10": 1.97, "PBEsol": 1.94, "rev-vdW-DF2": 1.89}], "agreement": {"margin": 0.04, "all methods": {"on_each_member's_sign": {"agree": 5, "disagree": 0}, "on_each_pair's_order": {"agree": 9, "disagree": 0, "too_close_to_tell": 1}}, "PBEsol against r²SCAN+rVV10": {"on_each_member's_sign": {"agree": 5, "disagree": 0}, "on_each_pair's_order": {"agree": 9, "disagree": 0, "too_close_to_tell": 1}, "mean_difference": -0.116, "mean_absolute_difference_as_percent_of_the_mean_size": 5.2, "mean_absolute_difference_in_changes_between_members_as_percent_of_their_mean_size": 38.2}, "rev-vdW-DF2 against r²SCAN+rVV10": {"on_each_member's_sign": {"agree": 5, "disagree": 0}, "on_each_pair's_order": {"agree": 9, "disagree": 0, "too_close_to_tell": 1}, "mean_difference": -0.116, "mean_absolute_difference_as_percent_of_the_mean_size": 5.2, "mean_absolute_difference_in_changes_between_members_as_percent_of_their_mean_size": 16.2}}}]}